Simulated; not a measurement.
{"material": "amorphous Si₃₈Sc₂₇Ta₂₇Al₈ oxynitride with 23% N", "family": "silicate, aluminate and oxynitride glasses", "design": {"Al": 8, "Mg": 0, "Sr": 0, "La": 0, "Y": 0, "Sc": 27, "Ta": 27, "Ti": 0, "nitrogen": 23}, "nominal_atomic_percent": {"Si": 13.78, "Sc": 9.79, "Ta": 9.79, "Al": 2.9, "O": 49.08, "N": 14.66}, "method": "One small cell of this glass, which a learned potential quenched from the melt. r²SCAN in the DFT code relaxed the atoms without spin, in a cell whose volume the potential had set, and HSE06 was run on the result. A gap lies between a cell's highest filled and lowest empty levels at Γ, so tail and defect states count. The formation energy is from the elements' crystals and O₂ and N₂ molecules, with no correction. The quench is many orders of magnitude faster than any real melt's, and the glass has no hydrogen or pores, so a deposited film may be denser or lighter. This composition may crystallise, unmix or lose nitrogen when it is really melted.", "check_against_measurements": "None of these values has been checked against measurements.", "atoms_in_the_cell": {"Al": 2, "N": 12, "O": 39, "Sc": 8, "Si": 11, "Ta": 8}, "shows_crystalline_order": false, "formation_energy_ev_per_atom": -2.632, "r2scan_gap_ev": 2.659, "hse06_gap_ev": 3.476, "relaxation": {"converged": true, "steps": 13, "energy_change_ev": -0.43, "largest_force_left_ev_per_angstrom": 0.054}, "structure_from_the_learned_potential": {"cubic_cell_side_angstrom": 10.198, "positions_angstrom": {"Al": [[0.549, 2.222, 7.233], [9.441, 9.986, 9.229]], "N": [[6.148, 0.648, 8.69], [1.114, 8.638, 4.681], [6.128, 8.732, 10.073], [2.792, 7.875, 9.794], [4.751, 6.669, 1.318], [3.855, 1.132, 9.913], [0.274, 1.014, 3.085], [3.019, 2.031, 4.311], [9.921, 7.003, 7.469], [3.367, 9.939, 6.21], [0.341, 1.138, 5.78], [7.203, 3.416, 8.221]], "O": [[4.667, 7.113, 5.653], [6.597, 8.392, 3.559], [7.428, 6.469, 0.394], [3.971, 3.595, 9.094], [5.266, 6.394, 8.879], [8.987, 3.247, 0.222], [2.265, 7.913, 7.342], [8.116, 9.046, 8.066], [9.26, 8.96, 2.81], [7.442, 3.773, 5.474], [5.306, 2.533, 6.697], [5.522, 8.447, 7.479], [8.703, 8.438, 5.514], [6.74, 0.449, 2.135], [10.042, 5.825, 9.979], [6.298, 2.235, 0.569], [0.821, 9.454, 8.664], [9.924, 3.734, 7.902], [9.339, 5.557, 4.642], [7.252, 6.798, 6.898], [9.395, 0.446, 0.72], [4.224, 9.446, 1.762], [9.538, 8.177, 10.154], [1.904, 3.255, 0.337], [1.993, 1.807, 8.225], [1.163, 3.457, 5.939], [1.431, 9.161, 1.616], [9.435, 6.393, 2.157], [1.913, 5.654, 8.502], [6.958, 5.743, 3.739], [5.439, 0.439, 4.378], [9.303, 1.458, 8.436], [3.218, 7.403, 3.506], [0.983, 4.021, 3.127], [5.491, 5.101, 6.774], [1.996, 6.079, 1.544], [7.99, 0.462, 4.405], [8.341, 3.518, 3.005], [1.937, 6.12, 5.372]], "Sc": [[1.196, 6.093, 3.54], [3.418, 5.634, 9.839], [5.234, 6.868, 3.53], [8.149, 2.046, 1.699], [8.418, 7.323, 3.754], [0.481, 4.361, 1.109], [0.746, 5.262, 6.785], [2.77, 9.731, 8.294]], "Si": [[6.738, 10.023, 3.656], [6.482, 9.238, 8.481], [8.061, 4.585, 4.191], [5.593, 6.766, 7.082], [8.786, 3.013, 8.805], [8.544, 7.752, 6.979], [2.807, 2.431, 9.508], [6.426, 3.817, 6.705], [9.009, 6.776, 0.619], [0.061, 9.952, 1.951], [5.901, 7.047, 0.12]], "Ta": [[1.181, 2.404, 4.266], [0.953, 7.371, 8.918], [9.891, 9.974, 4.688], [2.719, 8.053, 5.522], [5.393, 0.221, 0.635], [5.643, 2.428, 8.989], [2.972, 7.961, 1.507], [4.221, 1.255, 5.507]]}}, "structure_relaxed_by_dft": {"cubic_cell_side_angstrom": 10.198, "positions_angstrom": {"Al": [[0.551, 2.276, 7.207], [9.451, 10.006, 9.244]], "N": [[6.363, 0.651, 8.807], [1.05, 8.69, 4.716], [6.179, 8.709, 10.102], [2.724, 7.704, 9.846], [4.721, 6.664, 1.321], [3.925, 1.067, 9.697], [0.252, 0.992, 3.125], [3.04, 2.071, 4.275], [9.963, 6.972, 7.421], [3.343, 10.006, 6.197], [0.317, 1.165, 5.791], [7.2, 3.415, 8.254]], "O": [[4.751, 7.111, 5.668], [6.567, 8.407, 3.526], [7.448, 6.45, 0.413], [4.007, 3.584, 9.128], [5.338, 6.431, 8.885], [9.006, 3.247, 0.229], [2.308, 7.952, 7.351], [8.178, 9.018, 8.065], [9.185, 8.964, 2.79], [7.424, 3.772, 5.505], [5.299, 2.517, 6.714], [5.614, 8.472, 7.475], [8.668, 8.419, 5.489], [6.752, 0.461, 2.115], [10.117, 5.832, 10.026], [6.234, 2.334, 0.625], [0.816, 9.448, 8.681], [9.914, 3.752, 7.902], [9.298, 5.519, 4.628], [7.314, 6.738, 6.919], [9.398, 0.442, 0.735], [4.181, 9.462, 1.647], [9.534, 8.15, 10.125], [1.904, 3.117, 0.327], [2.024, 1.846, 8.146], [1.169, 3.484, 5.898], [1.402, 9.111, 1.653], [9.396, 6.407, 2.18], [1.918, 5.625, 8.439], [6.925, 5.756, 3.772], [5.353, 0.419, 4.29], [9.326, 1.465, 8.441], [3.343, 7.664, 3.568], [0.915, 3.943, 3.077], [5.476, 5.095, 6.83], [1.921, 6.105, 1.781], [7.909, 0.469, 4.458], [8.225, 3.488, 3.04], [1.932, 6.154, 5.317]], "Sc": [[0.983, 5.943, 3.603], [3.536, 5.734, 9.617], [5.202, 6.895, 3.627], [8.119, 2.097, 1.691], [8.358, 7.342, 3.727], [0.606, 4.328, 1.063], [0.808, 5.27, 6.773], [2.749, 9.792, 8.194]], "Si": [[6.705, 10.034, 3.641], [6.557, 9.235, 8.511], [7.99, 4.578, 4.205], [5.659, 6.78, 7.05], [8.791, 3.012, 8.808], [8.581, 7.732, 6.956], [2.857, 2.397, 9.449], [6.413, 3.804, 6.752], [9.03, 6.756, 0.632], [0.04, 9.927, 1.976], [5.922, 7.034, 0.182]], "Ta": [[1.21, 2.398, 4.267], [0.934, 7.385, 8.906], [9.814, 10.037, 4.71], [2.642, 8.116, 5.457], [5.401, 0.175, 0.648], [5.67, 2.386, 9.032], [2.915, 7.854, 1.543], [4.231, 1.277, 5.479]]}}, "run_times": ["a learned potential's quench at 7 K/ps in LAMMPS, 4 melts to a run, 4 runs (400 to 403 atoms): 3,195 to 3,935 s each on 4 vCPUs (AMD EPYC).", "a learned potential's quench of 6 small cells in LAMMPS (80 atoms): 188 s on 4 vCPUs (AMD EPYC).", "r²SCAN relaxation, 6 runs (77 to 80 atoms): 20 to 128 s each on 16 vCPUs (AMD EPYC, Intel Xeon).", "r²SCAN single point, 6 runs (77 to 80 atoms): 9 to 13 s each on 16 vCPUs (AMD EPYC, Intel Xeon).", "HSE06 single point, 6 runs (77 to 80 atoms): 15 to 26 s each on 16 vCPUs (AMD EPYC, Intel Xeon)."]}